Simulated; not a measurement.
{"formula": "RaZn2P2", "space_group": "I4/mmm", "property": "effective masses", "method": {"name": "r²SCAN without spin–orbit coupling or phonons, as the bare bands' conductivity masses, averaged over each edge's carriers at 300 K", "program": "The DFT code and BoltzTraP2 26.3.1"}, "notes": ["A carrier's mass is the harmonic mean over directions.", "The distance to the next band is the least at one k-point, among the states within 0.1 eV of the edge.", "Spin–orbit coupling on its heavy atoms can change the masses markedly.", "Coordinates of k are in the reciprocal axes of the conventional cell.", "The remaining notes are on the crystal's structure and ground state.", "Nearly all the compounds of Ra from which the hull is built are copies of like elements' compounds, so a missing competing phase is likelier than usual."], "caution": "Some of these results are doubtful; see the notes after them.", "structure": {"cell": {"a": 4.047, "c": 13.51}, "sites": [["Ra", "2a", 0, 0, 0], ["Zn", "4d", 0, 0.5, 0.25], ["P", "4e", 0, 0, 0.3553]], "relaxed_in": "r²SCAN", "starting_structure": "a guess, made by putting other elements into another crystal's structure, with its cell estimated from like compounds, by learned potentials and a fit to DFT's volumes"}, "values": {"electron_mass_mₑ": 0.28, "electron_masses_by_direction_mₑ": {"in the ab plane": 0.2, "along c": 1.1}, "electron_density_of_states_mass_mₑ": 0.35, "effective_density_of_conduction_states_at_300_K_per_cm3": 5.3e+18, "conduction_bottom_at": "zone-boundary point k = (0, 0, 1)", "distance_to_the_next_conduction_band_eV": 0.89, "hole_mass_mₑ": 0.47, "hole_masses_by_direction_mₑ": {"in the ab plane": 0.92, "along c": 0.24}, "hole_density_of_states_mass_mₑ": 0.55, "effective_density_of_valence_states_at_300_K_per_cm3": 1e+19, "valence_top_at": "Γ", "distance_to_the_next_valence_band_eV": 0.05}, "ground_state": {"method": "r²SCAN", "program": "dft", "energy_above_hull_meV_per_atom": 0, "magnetic_order": "none"}, "notes_on_the_results": {"notes": ["The gap of these bands, 0.27 eV, is well under HSE06's with spin–orbit coupling, 0.64, so a light band's mass is probably too light.", "The remaining notes are on the crystal's structure and ground state.", "In r²SCAN, a gap as narrow as this crystal's is often half the real one, or less."], "on_the_method": {"known_error": "These bands' gap is far from HSE06's, which our tests don't cover, and a light band's mass can then be off by a factor of two or more."}}, "run_times": {"this_property": ["r²SCAN single point with band energies, 6 runs (5 atoms, 243 k-points): from 11 s (bands at 60 k-points) to 43 s (bands at 320 k-points) on 4 vCPUs (Intel Xeon), summing to 3.0 min.", "BoltzTraP2, band interpolation and Boltzmann transport (5 atoms, 4 bands, 612 irreducible k-points): 27 s on 4 vCPUs (AMD EPYC).", "Together these used 14 vCPU-minutes."]}}